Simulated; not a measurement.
{"formula": "Zn2Se3O8", "space_group": "C2/c", "property": "band gap", "method": {"name": "HSE06, without phonons or spin–orbit coupling, but for the values that name the coupling", "program": "dft"}, "notes": ["HSE06's band edges were sought on its k-mesh, at points where the ground state's bands lie at or near their edges, and where its own levels pointed to a narrower gap. So a place that symmetry doesn't fix is usually taken from those bands, and is only rough.", "Coordinates of k are in the reciprocal axes of the conventional cell."], "structure": {"cell": {"a": 12.922, "b": 5.161, "c": 11.621, "beta": 101.7}, "sites": [["Zn", "8f", 0.2303, 0.176, 0.3526], ["Se", "4e", 0, 0.9059, 0.25], ["Se", "8f", 0.1448, 0.1531, 0.0674], ["O", "8f", 0.0763, 0.1039, 0.3457], ["O", "8f", 0.1091, 0.1157, 0.6403], ["O", "8f", 0.2016, 0.3413, 0.1858], ["O", "8f", 0.2463, 0.4943, 0.4604]], "relaxed_in": "r²SCAN", "starting_structure": "a guess, made by putting other elements into another crystal's structure, and relaxing or resizing it with learned potentials"}, "values": {"band_gap_eV": 5.32, "gap_type": "indirect, but nearly direct", "valence_top_at": "near k = (0, 0.5, 0)", "conduction_bottom_at": "near k = (0, 0.4, 0)", "least_direct_gap_eV": 5.34, "least_direct_gap_at": "near k = (0, 0.44, 0)", "band_gap_with_spin_orbit_eV": 5.31}, "ground_state": {"method": "r²SCAN", "program": "dft", "energy_above_hull_meV_per_atom": 16, "band_gap_eV": 4.26, "magnetic_order": "none"}, "notes_on_the_results": {"notes": ["At their nearest, the two edges' k-points lie 0.12 Å⁻¹ apart.", "The gap with spin–orbit coupling is HSE06's, less the 0.01 eV that the coupling takes from the gap in r²SCAN on this structure."], "on_the_method": {"known_error": "In our tests on crystals other than halides to which it gave 4 to 6 eV, HSE06 missed 14 measured band gaps by 0.4 eV on average, nearly always too narrow, and 28 edges of absorption by as much, either way."}}, "run_times": {"this_property": ["HSE06 single point with band energies (26 atoms, 16 k-points, bands at 6 k-points): 34 s on 16 vCPUs (AMD EPYC).", "r²SCAN+SOC single point with band energies (26 atoms, 30 k-points, with a search for the band edges over many further k-points): 33 s on 16 vCPUs (AMD EPYC).", "Together these used 18 vCPU-minutes.", "Of these, the runs added for a study of the band edges with spin–orbit coupling (methods run: r²SCAN+SOC) used 8.8 vCPU-minutes.", "A calculation may also rest on runs that weren't added for it."]}}